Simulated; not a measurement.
{"material": "Fm-3m TbTe(100) on Ia-3d Y₃Al₅O₁₂(100)", "family": "metals on semiconductors and insulators", "design": {"substrate": "Y3Al5O12", "film": "TbTe", "fit": 1}, "method": "One abrupt interface between two stoichiometric slabs in vacuum, at 0 K, with the film strained to the substrate. Indices are on the axes of each space group's standard setting. Each crystal was relaxed beforehand in r²SCAN+rVV10 in VASP. The learned potential PET-MAD ranked its faces and endings, and with D3 chose the arrangement, and but for magnetic metals and some other magnets set the film's thinning and inner displacements and each slab's far face, which DFT holds as they are. r²SCAN+rVV10 in our DFT code (PAW, 480 eV, dipole correction) relaxed up to 6 Å on each side of the interface, and the same atoms of each slab alone, for up to three pairs of endings. The values are those of the pair with the highest work of separation less the cost of its two cuts, which is the potential's less what the bare slabs gain in DFT. Band edges are those of the unstrained bulk crystals in HSE06, plus any spin–orbit shift from r²SCAN in VASP, lined up by the atoms' potentials in each slab's middle, and followed to the interface along any field there.", "check_against_measurements": {"summary": "The barriers were compared with published measurements on 249 pairs, whatever face was measured and with a pair's two barriers related by its measured gap, and were 0.45 eV off for electrons and 0.53 for holes (root mean square), with the largest misses on wide gaps. Their differences between two substrates under one metal beat predicting none, though for electrons only narrowly without the gaps of over 5 eV, but those between two metals on one substrate didn't: they were 0.44 eV off against 0.38, though 70% of those measured at 0.2 eV or more had the right sign. The works were compared with those of 62 pairs, mostly from liquid drops on ceramics or glass and then raised by 28% (the median by which the solid metals' calculated surface energies exceed their liquids' measured surface tensions), and were 0.76 J/m² too high on average, most of all on nitrides, SiC and diamond, and their differences were worse than predicting none (1.04 against 0.54 J/m²). The dipole is unchecked. Where two metals' barriers were calculated to differ by 0.65 eV or more, the measured difference was typically a third of that, so a ranking of metals is the calculation's, and may not hold in real contacts. The 25 electron barriers that were calculated at 0.6 eV or less, with 1.5 eV or more for holes, were 0.5 eV too low on average. About a fifth of the library was added after this comparison: most of its magnets, ordered alloys and semimetals, every crystal of over 24 atoms, and those with Pr, Nd or a noble gas. Eleven electron barriers with those metals, seven of them Cr's, were then 0.77 eV off, or 0.43 without Cr on BN, which was 2.2 eV too low. Three more were stopped unfinished.", "properties": {"electron barrier": {"bar": "missed, with an error in a change of substrate of 0.63 eV, against a bar of 0.40 and 1.31 for predicting no change", "least_change_taken_as_resolved": "0.65 eV"}, "hole barrier": {"bar": "missed, with an error in a change of substrate of 0.80 eV, against a bar of 0.40 and 1.71 for predicting no change", "least_change_taken_as_resolved": "0.8 eV"}}, "failed": {"a barrier's change between two metals on one substrate": "an error of 0.44 eV, against a bar of 0.40 and 0.38 for predicting no change", "work of separation": "an error in a change of 1.04 J/m², against a bar of 0.45 and 0.54 for predicting no change"}}, "known_limit": "Against measurements of liquid metals on crystals with a gap, this method's works of separation did worse than predicting no change. They are those of ideal, clean faces, and can be many times the measured ones, above all on diamond, SiC and nitrides. Where our DFT code holds a lanthanide's 4f shell in the core, it uses pslibrary's PAW files with an added f projector. That projector was set by agreement with VASP, so a repeat in VASP isn't wholly independent.", "warnings": ["The 4f electrons of Tb are held in the core, as for a trivalent atom, by pslibrary's PAW files with an added f projector that was set by agreement with VASP.", "Only those faces of Y₃Al₅O₁₂ that have small cells were tried, so it may have one of lower energy.", "Nothing tests how far the two crystals would react in time, or whether this interface could be grown. Other faces, endings or oxygen contents can give very different values."], "caution": "Some of these results are doubtful; see the notes after them.", "substrate": {"formula": "Y3Al5O12", "space_group": "Ia-3d", "lattice_lengths_A": [11.98, 11.98, 11.98], "face": "(100)", "cells_in_the_ending": 1, "outer_planes_before_relaxing": "YAlO, O₃ at 0.6 Å, O₈ at 1.3 Å, Y₄Al₈ at 1.8 Å (the cut goes through a plane of Y₂Al₂O₄, and leaves it partly filled, with YAlO)", "on_the_relaxed_bare_face": "each element's outermost atom lies at a depth of 0.0 Å for O, 0.3 Å for Y and 0.6 Å for Al", "hse06_gap_eV": 6.25, "r2scan_rvv10_gap_without_spin_orbit_coupling_eV": 5.06, "spin_orbit_coupling_included": true, "bare_ionisation_energy_eV": 7.69, "bare_electron_affinity_eV": 1.45}, "film": {"formula": "TbTe", "space_group": "Fm-3m", "lattice_lengths_A": [6.145, 6.145, 6.145], "face": "(100)", "cells_in_the_ending": 1, "outer_planes_before_relaxing": "TbTe, TbTe at 3.1 Å", "on_the_relaxed_bare_face": "each element's outermost atom lies at a depth of 0.0 Å for Te and 0.8 Å for Tb", "note": "The lattice lengths are the unstrained crystal's, and the bare levels the strained film's.", "bare_work_function_eV": 3.35}, "fit": "8 cells of TbTe(100) on 1 of Y₃Al₅O₁₂(100), with [010] along [001], in 143.5 Å² and 344 atoms; the film is strained by −2.5% and −2.5% in the plane and +0.6% along its normal", "values": {"electron_barrier_eV": 1.39, "hole_barrier_eV": 4.86, "work_of_separation_J_per_m2": 1.06, "shortest_distance_across_A": 2.11, "interface_dipole_eV": 0.52}, "standard_errors": {}, "definitions": {"electron_barrier_eV": "The substrate's conduction edge less the Fermi level.", "hole_barrier_eV": "The Fermi level less the substrate's valence edge.", "work_of_separation_J_per_m2": "The energy to part the interface into two relaxed slabs, with the film still strained.", "shortest_distance_across_A": "The shortest distance between an atom of the substrate and one of the film.", "interface_dipole_eV": "How far joining raises the film's levels against the substrate's, from where a common vacuum level puts them."}, "search": ["the learned potential PET-MAD, with D3's dispersion, relaxed 32 placings, and has a work of separation of 1.02 J/m² for this one", "Y₃Al₅O₁₂ ends, before relaxing and in one cell of its face, in YAlO, O₃ at 0.6 Å, O₈ at 1.3 Å, Y₄Al₈ at 1.8 Å (the cut goes through a plane of Y₂Al₂O₄, and leaves it partly filled, with YAlO)", "TbTe ends, before relaxing and in one cell of its face, in TbTe, TbTe at 3.1 Å", "the potential has no spin, and was given Y in place of Tb"], "other_endings": [], "bonding": "shortest distance across 2.11 Å (Tb–O, the film's atom first); contacts within 1.17 times their covalent radii and 0.7 Å of both atoms' shortest: Tb–O 4.2 per nm² at 2.11–2.41 Å, Te–Al 0.7 per nm² at 2.75 Å, Te–Y 2.8 per nm² at 2.85–3.73 Å, Tb–Al 1.4 per nm² at 3.07–3.43 Å", "structure": {"cell_A": [[11.98, 0.0, 0.0], [0.0, 11.98, 0.0], [0.0, 0.0, 48.0]], "symbols": "O Y Al O O O O O O O O O O O Y Y Y Y Al Al Al Al Al Al Al Al O O O O O O O O O O O O Y Y Al Al O O O O O O O O O O O O Y Y Y Y Al Al Al Al Al Al Al Al O O O O O O O O O O O O Y Y Al Al O O O O O O O O O O O O Y Y Y Y Al Al Al Al Al Al Al Al O O O O O O O O O O O O Y Y Al Al O O O O O O O O O O O O Y Y Y Y Al Al Al Al Al Al Al Al O O O O O O O O O O O O Y Y Al Al O O O O O O O O O O O O Y Y Y Y Al Al Al Al Al Al Al Al O O O O O O O O O O O O Y Y Al Al O O O O O O O O O O O O Y Y Y Y Al Al Al Al Al Al Al Al O O O O O O O O O O O O Y Y Al Al O O O O O O O O O O O O Y Y Y Y Al Al Al Al Al Al Al Al O O O O O O O O O O O Y Al O Tb Te Tb Te Tb Te Tb Te Tb Te Tb Te Tb Te Tb Te Tb Te Tb Te Tb Te Tb Te Tb Te Tb Te Tb Te Tb Te Tb Te Tb Te Tb Te Tb Te Tb Te Tb Te Tb Te Tb Te Tb Te Tb Te Tb Te Tb Te Tb Te Tb Te Tb Te Tb Te", "substrate_atoms": 280, "positions_from_the_learned_potential_A": [[3.44, 8.16, 7.26], [3.05, 6.22, 7.54], [8.24, 7.06, 7.92], [5.26, 6.11, 7.91], [0.71, 5.68, 7.85], [6.47, 0.23, 7.8], [1.26, 9.34, 8.44], [10.67, 3.39, 8.51], [4.76, 2.68, 8.6], [7.06, 8.28, 8.18], [2.22, 1.45, 8.76], [8.18, 5.45, 8.46], [9.74, 7.79, 8.36], [3.8, 10.69, 8.85], [6.05, 10.54, 8.94], [0.18, 7.47, 9.0], [0.06, 1.6, 9.19], [5.93, 4.47, 9.12], [9.35, 9.17, 9.43], [3.05, 2.94, 9.27], [9.17, 2.77, 9.26], [3.1, 9.03, 8.74], [6.03, 1.47, 8.87], [11.92, 4.57, 8.98], [0.69, 10.15, 9.83], [5.76, 7.37, 9.02], [3.47, 4.73, 9.38], [9.76, 1.13, 9.43], [8.44, 10.63, 9.47], [2.39, 7.2, 9.48], [4.72, 8.54, 9.75], [7.38, 2.68, 9.29], [1.11, 3.48, 9.75], [11.03, 9.41, 9.96], [0.58, 11.78, 10.3], [5.48, 0.47, 10.28], [6.52, 6.38, 10.32], [11.26, 5.71, 10.22], [8.96, 5.95, 10.58], [3.12, 0.08, 10.33], [9.02, 11.94, 10.48], [2.94, 5.94, 10.56], [8.68, 8.31, 10.88], [9.31, 3.62, 10.88], [2.22, 9.74, 10.84], [3.35, 2.39, 10.96], [6.37, 10.2, 11.45], [0.38, 7.73, 11.54], [5.65, 4.16, 11.46], [11.59, 1.82, 11.5], [1.75, 5.37, 11.74], [10.18, 11.38, 11.73], [4.16, 6.53, 11.7], [7.82, 0.64, 11.66], [1.49, 2.99, 12.11], [10.5, 8.95, 12.21], [4.47, 9.03, 11.97], [7.47, 2.96, 12.13], [5.96, 6.0, 12.06], [5.99, 0.0, 12.01], [11.97, 5.99, 12.07], [11.98, 0.04, 12.11], [10.47, 3.02, 12.1], [1.44, 8.95, 12.19], [7.48, 8.98, 12.07], [4.51, 2.98, 12.12], [10.19, 6.59, 12.46], [1.76, 0.62, 12.48], [7.78, 5.38, 12.43], [4.2, 11.36, 12.4], [5.64, 1.78, 12.74], [11.58, 4.23, 12.7], [6.32, 7.79, 12.68], [0.32, 10.18, 12.76], [3.36, 3.6, 13.29], [2.63, 8.38, 13.29], [9.35, 2.39, 13.29], [8.62, 9.59, 13.29], [3.0, 5.99, 13.58], [8.99, 0.0, 13.58], [3.0, 0.0, 13.58], [8.99, 5.99, 13.58], [11.37, 0.37, 13.86], [6.6, 11.61, 13.86], [5.38, 5.62, 13.86], [0.61, 6.36, 13.86], [7.2, 3.36, 14.47], [4.78, 9.35, 14.47], [10.77, 8.62, 14.47], [1.21, 2.63, 14.47], [8.38, 7.2, 14.71], [2.39, 10.77, 14.71], [3.6, 1.21, 14.71], [9.59, 4.78, 14.71], [0.0, 4.49, 15.07], [5.99, 1.5, 15.07], [5.99, 7.49, 15.07], [0.0, 10.48, 15.07], [3.0, 3.0, 15.07], [8.99, 8.99, 15.07], [3.0, 8.99, 15.07], [8.99, 3.0, 15.07], [0.0, 7.49, 15.07], [5.99, 10.48, 15.07], [5.99, 4.49, 15.07], [0.0, 1.5, 15.07], [9.59, 10.77, 15.44], [3.6, 7.2, 15.44], [2.39, 4.78, 15.44], [8.38, 1.21, 15.44], [10.77, 2.63, 15.68], [1.21, 8.62, 15.68], [7.2, 9.35, 15.68], [4.78, 3.36, 15.68], [6.6, 5.62, 16.29], [11.37, 6.36, 16.29], [0.61, 0.37, 16.29], [5.38, 11.61, 16.29], [3.0, 0.0, 16.57], [8.99, 5.99, 16.57], [3.0, 5.99, 16.57], [8.99, 0.0, 16.57], [2.63, 2.39, 16.86], [3.36, 9.59, 16.86], [8.62, 3.6, 16.86], [9.35, 8.38, 16.86], [0.37, 4.21, 17.46], [6.36, 1.78, 17.46], [11.61, 10.2, 17.46], [5.62, 7.77, 17.46], [7.77, 11.37, 17.7], [4.21, 5.38, 17.7], [10.2, 0.61, 17.7], [1.78, 6.6, 17.7], [7.49, 8.99, 18.07], [4.49, 3.0, 18.07], [10.48, 3.0, 18.07], [1.5, 8.99, 18.07], [0.0, 0.0, 18.07], [0.0, 5.99, 18.07], [5.99, 0.0, 18.07], [5.99, 5.99, 18.07], [4.49, 8.99, 18.07], [7.49, 3.0, 18.07], [1.5, 3.0, 18.07], [10.48, 8.99, 18.07], [4.21, 0.61, 18.44], [7.77, 6.6, 18.44], [1.78, 11.37, 18.44], [10.2, 5.38, 18.44], [11.61, 7.77, 18.68], [5.62, 10.2, 18.68], [0.37, 1.78, 18.68], [6.36, 4.21, 18.68], [9.35, 9.59, 19.28], [8.62, 2.39, 19.28], [3.36, 8.38, 19.28], [2.63, 3.6, 19.28], [8.99, 0.0, 19.57], [3.0, 5.99, 19.57], [8.99, 5.99, 19.57], [3.0, 0.0, 19.57], [5.38, 6.36, 19.85], [0.61, 5.62, 19.85], [11.37, 11.61, 19.85], [6.6, 0.37, 19.85], [1.21, 9.35, 20.46], [10.77, 3.36, 20.46], [4.78, 2.63, 20.46], [7.2, 8.62, 20.46], [2.39, 1.21, 20.7], [8.38, 4.78, 20.7], [9.59, 7.2, 20.7], [3.6, 10.77, 20.7], [5.99, 10.48, 21.06], [0.0, 7.49, 21.06], [0.0, 1.5, 21.06], [5.99, 4.49, 21.06], [8.99, 8.99, 21.06], [3.0, 3.0, 21.06], [8.99, 3.0, 21.06], [3.0, 8.99, 21.06], [5.99, 1.5, 21.06], [0.0, 4.49, 21.06], [0.0, 10.48, 21.06], [5.99, 7.49, 21.06], [3.6, 4.78, 21.43], [9.59, 1.21, 21.43], [8.38, 10.77, 21.43], [2.39, 7.2, 21.43], [4.78, 8.62, 21.67], [7.2, 2.63, 21.67], [1.21, 3.36, 21.67], [10.77, 9.35, 21.67], [0.61, 11.61, 22.28], [5.38, 0.37, 22.28], [6.6, 6.36, 22.28], [11.37, 5.62, 22.28], [8.99, 5.99, 22.56], [3.0, 0.0, 22.56], [8.99, 0.0, 22.56], [3.0, 5.99, 22.56], [8.62, 8.38, 22.85], [9.35, 3.6, 22.85], [2.63, 9.59, 22.85], [3.36, 2.39, 22.85], [6.36, 10.2, 23.48], [0.35, 7.77, 23.45], [5.62, 4.21, 23.44], [11.62, 1.78, 23.45], [1.79, 5.41, 23.74], [10.19, 11.38, 23.72], [4.2, 6.59, 23.71], [7.76, 0.6, 23.68], [1.5, 2.98, 23.99], [10.48, 8.98, 24.03], [4.51, 8.99, 23.98], [7.47, 2.97, 23.97], [5.96, 5.99, 24.05], [5.96, 0.02, 24.06], [0.01, 5.99, 24.07], [0.02, 0.01, 24.07], [10.49, 2.99, 24.03], [1.48, 8.97, 24.01], [7.5, 8.99, 24.07], [4.49, 3.0, 24.03], [10.19, 6.58, 24.42], [1.79, 0.62, 24.45], [7.74, 5.34, 24.41], [4.18, 11.42, 24.46], [5.63, 1.82, 24.68], [11.62, 4.18, 24.7], [6.36, 7.78, 24.67], [0.36, 10.16, 24.68], [3.34, 3.64, 25.18], [2.62, 8.31, 25.19], [9.31, 2.33, 25.17], [8.67, 9.59, 25.26], [2.97, 5.96, 25.7], [8.94, 11.93, 25.57], [2.98, 0.06, 25.66], [8.95, 5.97, 25.5], [11.43, 0.34, 25.89], [6.62, 11.71, 25.84], [5.39, 5.66, 25.91], [0.58, 6.38, 25.89], [7.23, 3.35, 26.62], [4.78, 9.5, 26.35], [10.81, 8.55, 26.6], [1.26, 2.45, 26.67], [8.35, 7.2, 26.58], [2.32, 10.74, 26.66], [3.64, 1.31, 26.69], [9.49, 4.77, 26.69], [0.09, 4.43, 27.0], [5.84, 1.52, 27.07], [6.01, 7.58, 26.99], [0.06, 10.41, 27.0], [3.04, 3.05, 26.89], [8.96, 9.01, 27.13], [3.02, 9.09, 26.74], [9.04, 2.93, 26.84], [0.04, 7.42, 27.2], [6.03, 10.55, 27.04], [5.98, 4.52, 27.12], [11.89, 1.46, 27.21], [9.67, 10.72, 27.44], [3.72, 7.64, 27.66], [2.27, 4.67, 27.31], [8.57, 1.25, 27.55], [10.72, 2.74, 27.48], [1.34, 8.56, 27.74], [7.19, 9.36, 27.48], [4.71, 3.43, 27.6], [6.62, 5.67, 28.37], [11.43, 6.2, 28.42], [5.65, 11.64, 28.36], [9.06, 6.15, 28.36], [9.8, 0.23, 28.42], [9.14, 8.24, 28.85], [2.9, 5.56, 39.92], [2.9, 8.56, 40.74], [2.9, 8.55, 37.63], [2.9, 5.56, 36.89], [2.98, 5.55, 33.73], [2.89, 8.57, 34.14], [2.73, 8.1, 29.51], [2.93, 5.37, 30.65], [8.89, 5.56, 39.92], [8.89, 8.56, 40.74], [8.89, 8.55, 37.63], [8.89, 5.56, 36.89], [9.03, 5.59, 34.0], [8.87, 8.61, 34.1], [8.91, 8.48, 30.93], [8.9, 5.43, 31.14], [11.88, 2.57, 39.92], [11.89, 5.56, 40.74], [11.89, 5.56, 37.63], [11.89, 2.56, 36.89], [11.91, 2.51, 33.53], [0.01, 5.53, 33.96], [11.87, 5.81, 30.75], [0.04, 2.85, 30.47], [2.9, 11.55, 39.92], [2.9, 2.57, 40.74], [2.9, 2.56, 37.63], [2.9, 11.55, 36.89], [2.92, 11.58, 33.48], [2.91, 2.56, 34.18], [2.96, 2.36, 31.16], [2.65, 11.34, 30.34], [5.89, 2.57, 39.92], [5.9, 5.56, 40.74], [5.9, 5.56, 37.63], [5.9, 2.56, 36.89], [5.88, 2.47, 33.62], [5.98, 5.49, 33.8], [5.94, 5.51, 30.51], [6.05, 2.52, 30.55], [8.89, 11.55, 39.92], [8.89, 2.57, 40.74], [8.89, 2.56, 37.63], [8.89, 11.55, 36.89], [8.99, 11.63, 33.77], [8.89, 2.6, 34.27], [9.07, 2.45, 31.28], [8.61, 11.42, 30.77], [11.88, 8.56, 39.92], [11.89, 11.55, 40.74], [11.89, 11.55, 37.63], [11.89, 8.55, 36.89], [11.87, 8.52, 33.8], [11.96, 11.52, 34.09], [11.71, 11.9, 30.87], [11.94, 8.8, 30.81], [5.89, 8.56, 39.92], [5.9, 11.55, 40.74], [5.9, 11.55, 37.63], [5.9, 8.55, 36.89], [5.84, 8.48, 33.76], [5.92, 11.47, 33.87], [5.59, 11.54, 30.48], [5.72, 8.5, 30.67]], "relaxed_positions_A": [[3.44, 8.16, 7.26], [3.05, 6.22, 7.54], [8.24, 7.06, 7.92], [5.26, 6.11, 7.91], [0.71, 5.68, 7.85], [6.47, 0.23, 7.8], [1.26, 9.34, 8.44], [10.67, 3.39, 8.51], [4.76, 2.68, 8.6], [7.06, 8.28, 8.18], [2.22, 1.45, 8.76], [8.18, 5.45, 8.46], [9.74, 7.79, 8.36], [3.8, 10.69, 8.85], [6.05, 10.54, 8.94], [0.18, 7.47, 9.0], [0.06, 1.6, 9.19], [5.93, 4.47, 9.12], [9.35, 9.17, 9.43], [3.05, 2.94, 9.27], [9.17, 2.77, 9.26], [3.1, 9.03, 8.74], [6.03, 1.47, 8.87], [11.92, 4.57, 8.98], [0.69, 10.15, 9.83], [5.76, 7.37, 9.02], [3.47, 4.73, 9.38], [9.76, 1.13, 9.43], [8.44, 10.63, 9.47], [2.39, 7.2, 9.48], [4.72, 8.54, 9.75], [7.38, 2.68, 9.29], [1.11, 3.48, 9.75], [11.03, 9.41, 9.96], [0.58, 11.78, 10.3], [5.48, 0.47, 10.28], [6.52, 6.38, 10.32], [11.26, 5.71, 10.22], [8.96, 5.95, 10.58], [3.12, 0.08, 10.33], [9.02, 11.94, 10.48], [2.94, 5.94, 10.56], [8.68, 8.31, 10.88], [9.31, 3.62, 10.88], [2.22, 9.74, 10.84], [3.35, 2.39, 10.96], [6.37, 10.2, 11.45], [0.38, 7.73, 11.54], [5.65, 4.16, 11.46], [11.59, 1.82, 11.5], [1.75, 5.37, 11.74], [10.18, 11.38, 11.73], [4.16, 6.53, 11.7], [7.82, 0.64, 11.66], [1.49, 2.99, 12.11], [10.5, 8.95, 12.21], [4.47, 9.03, 11.97], [7.47, 2.96, 12.13], [5.96, 6.0, 12.06], [5.99, 0.0, 12.01], [11.97, 5.99, 12.07], [11.98, 0.04, 12.11], [10.47, 3.02, 12.1], [1.44, 8.95, 12.19], [7.48, 8.98, 12.07], [4.51, 2.98, 12.12], [10.19, 6.59, 12.46], [1.76, 0.62, 12.48], [7.78, 5.38, 12.43], [4.2, 11.36, 12.4], [5.64, 1.78, 12.74], [11.58, 4.23, 12.7], [6.32, 7.79, 12.68], [0.32, 10.18, 12.76], [3.36, 3.6, 13.29], [2.63, 8.38, 13.29], [9.35, 2.39, 13.29], [8.62, 9.59, 13.29], [3.0, 5.99, 13.58], [8.99, 0.0, 13.58], [3.0, 0.0, 13.58], [8.99, 5.99, 13.58], [11.37, 0.37, 13.86], [6.6, 11.61, 13.86], [5.38, 5.62, 13.86], [0.61, 6.36, 13.86], [7.2, 3.36, 14.47], [4.78, 9.35, 14.47], [10.77, 8.62, 14.47], [1.21, 2.63, 14.47], [8.38, 7.2, 14.71], [2.39, 10.77, 14.71], [3.6, 1.21, 14.71], [9.59, 4.78, 14.71], [0.0, 4.49, 15.07], [5.99, 1.5, 15.07], [5.99, 7.49, 15.07], [0.0, 10.48, 15.07], [3.0, 3.0, 15.07], [8.99, 8.99, 15.07], [3.0, 8.99, 15.07], [8.99, 3.0, 15.07], [0.0, 7.49, 15.07], [5.99, 10.48, 15.07], [5.99, 4.49, 15.07], [0.0, 1.5, 15.07], [9.59, 10.77, 15.44], [3.6, 7.2, 15.44], [2.39, 4.78, 15.44], [8.38, 1.21, 15.44], [10.77, 2.63, 15.68], [1.21, 8.62, 15.68], [7.2, 9.35, 15.68], [4.78, 3.36, 15.68], [6.6, 5.62, 16.29], [11.37, 6.36, 16.29], [0.61, 0.37, 16.29], [5.38, 11.61, 16.29], [3.0, 0.0, 16.57], [8.99, 5.99, 16.57], [3.0, 5.99, 16.57], [8.99, 0.0, 16.57], [2.63, 2.39, 16.86], [3.36, 9.59, 16.86], [8.62, 3.6, 16.86], [9.35, 8.38, 16.86], [0.37, 4.21, 17.46], [6.36, 1.78, 17.46], [11.61, 10.2, 17.46], [5.62, 7.77, 17.46], [7.77, 11.37, 17.7], [4.21, 5.38, 17.7], [10.2, 0.61, 17.7], [1.78, 6.6, 17.7], [7.49, 8.99, 18.07], [4.49, 3.0, 18.07], [10.48, 3.0, 18.07], [1.5, 8.99, 18.07], [0.0, 0.0, 18.07], [0.0, 5.99, 18.07], [5.99, 0.0, 18.07], [5.99, 5.99, 18.07], [4.49, 8.99, 18.07], [7.49, 3.0, 18.07], [1.5, 3.0, 18.07], [10.48, 8.99, 18.07], [4.21, 0.61, 18.44], [7.77, 6.6, 18.44], [1.78, 11.37, 18.44], [10.2, 5.38, 18.44], [11.61, 7.77, 18.68], [5.62, 10.2, 18.68], [0.37, 1.78, 18.68], [6.36, 4.21, 18.68], [9.35, 9.59, 19.28], [8.62, 2.39, 19.28], [3.36, 8.38, 19.28], [2.63, 3.6, 19.28], [8.99, 0.0, 19.57], [3.0, 5.99, 19.57], [8.99, 5.99, 19.57], [3.0, 0.0, 19.57], [5.38, 6.36, 19.85], [0.61, 5.62, 19.85], [11.37, 11.61, 19.85], [6.6, 0.37, 19.85], [1.21, 9.35, 20.46], [10.77, 3.36, 20.46], [4.78, 2.63, 20.46], [7.2, 8.62, 20.46], [2.39, 1.21, 20.7], [8.38, 4.78, 20.7], [9.59, 7.2, 20.7], [3.6, 10.77, 20.7], [5.99, 10.48, 21.06], [0.0, 7.49, 21.06], [0.0, 1.5, 21.06], [5.99, 4.49, 21.06], [8.99, 8.99, 21.06], [3.0, 3.0, 21.06], [8.99, 3.0, 21.06], [3.0, 8.99, 21.06], [5.99, 1.5, 21.06], [0.0, 4.49, 21.06], [0.0, 10.48, 21.06], [5.99, 7.49, 21.06], [3.6, 4.78, 21.43], [9.59, 1.21, 21.43], [8.38, 10.77, 21.43], [2.39, 7.2, 21.43], [4.78, 8.62, 21.67], [7.2, 2.63, 21.67], [1.21, 3.36, 21.67], [10.77, 9.35, 21.67], [0.61, 11.61, 22.28], [5.38, 0.37, 22.28], [6.6, 6.36, 22.28], [11.37, 5.62, 22.28], [8.99, 5.99, 22.56], [3.0, 0.0, 22.56], [8.99, 0.0, 22.56], [3.0, 5.99, 22.56], [8.62, 8.38, 22.85], [9.35, 3.6, 22.85], [2.63, 9.59, 22.85], [3.36, 2.39, 22.85], [6.36, 10.2, 23.47], [0.35, 7.76, 23.43], [5.63, 4.22, 23.43], [11.62, 1.78, 23.44], [1.78, 5.41, 23.73], [10.2, 11.38, 23.71], [4.21, 6.59, 23.71], [7.76, 0.6, 23.67], [1.5, 2.98, 24.04], [10.48, 8.97, 24.06], [4.52, 8.98, 24.01], [7.47, 2.97, 24.01], [5.96, 5.99, 24.07], [5.97, 0.02, 24.07], [0.01, 5.99, 24.08], [0.01, 0.0, 24.08], [10.49, 2.98, 24.03], [1.48, 8.97, 24.02], [7.51, 9.0, 24.08], [4.5, 3.01, 24.02], [10.2, 6.58, 24.42], [1.79, 0.61, 24.44], [7.75, 5.34, 24.4], [4.19, 11.42, 24.45], [5.63, 1.82, 24.66], [11.62, 4.18, 24.69], [6.36, 7.78, 24.67], [0.36, 10.16, 24.67], [3.36, 3.66, 25.16], [2.62, 8.31, 25.19], [9.32, 2.33, 25.17], [8.68, 9.6, 25.26], [2.97, 5.98, 25.73], [8.94, 11.93, 25.59], [2.99, 0.05, 25.66], [8.96, 5.96, 25.5], [11.41, 0.33, 25.87], [6.61, 11.71, 25.84], [5.4, 5.67, 25.91], [0.57, 6.38, 25.89], [7.24, 3.35, 26.62], [4.77, 9.5, 26.37], [10.81, 8.56, 26.6], [1.25, 2.46, 26.57], [8.36, 7.2, 26.57], [2.32, 10.72, 26.64], [3.65, 1.31, 26.67], [9.51, 4.75, 26.68], [0.08, 4.43, 27.03], [5.84, 1.53, 27.11], [6.02, 7.58, 27.04], [0.08, 10.42, 27.01], [3.05, 3.05, 26.85], [8.97, 9.01, 27.13], [3.0, 9.08, 26.75], [9.05, 2.92, 26.84], [0.04, 7.42, 27.22], [6.04, 10.56, 27.04], [5.99, 4.53, 27.14], [11.93, 1.43, 27.19], [9.67, 10.75, 27.46], [3.72, 7.63, 27.66], [2.26, 4.65, 27.29], [8.57, 1.25, 27.53], [10.73, 2.7, 27.47], [1.34, 8.56, 27.73], [7.2, 9.36, 27.45], [4.71, 3.43, 27.58], [6.61, 5.67, 28.38], [11.44, 6.2, 28.41], [5.69, 11.65, 28.37], [9.06, 6.14, 28.37], [9.73, 0.24, 28.48], [9.14, 8.23, 28.83], [2.89, 5.52, 39.91], [2.89, 8.52, 40.74], [2.89, 8.51, 37.63], [2.89, 5.52, 36.88], [2.94, 5.5, 33.66], [2.9, 8.55, 34.05], [2.76, 8.17, 29.56], [2.96, 5.4, 30.57], [8.88, 5.52, 39.91], [8.88, 8.52, 40.74], [8.88, 8.51, 37.63], [8.88, 5.52, 36.88], [8.94, 5.55, 34.0], [8.89, 8.56, 34.16], [8.89, 8.47, 30.91], [8.94, 5.42, 31.13], [11.87, 2.53, 39.91], [11.87, 5.52, 40.74], [11.88, 5.52, 37.63], [11.87, 2.52, 36.88], [11.9, 2.52, 33.52], [-0.04, 5.52, 33.99], [11.93, 5.77, 30.73], [0.1, 2.83, 30.4], [2.89, 11.51, 39.91], [2.89, 2.53, 40.74], [2.89, 2.52, 37.63], [2.89, 11.51, 36.88], [2.9, 11.6, 33.44], [2.86, 2.54, 34.18], [3.02, 2.39, 31.1], [2.69, 11.36, 30.32], [5.88, 2.53, 39.91], [5.88, 5.52, 40.74], [5.89, 5.52, 37.63], [5.88, 2.52, 36.88], [5.81, 2.46, 33.62], [5.92, 5.47, 33.93], [5.97, 5.48, 30.57], [6.07, 2.5, 30.5], [8.88, 11.51, 39.91], [8.88, 2.53, 40.74], [8.88, 2.52, 37.63], [8.88, 11.51, 36.88], [8.94, 11.56, 33.79], [8.87, 2.54, 34.15], [9.13, 2.42, 31.06], [8.63, 11.4, 30.86], [11.87, 8.52, 39.91], [11.87, 11.51, 40.74], [11.88, 11.51, 37.63], [11.87, 8.51, 36.88], [11.9, 8.56, 33.83], [11.93, 11.55, 34.1], [11.72, 11.91, 30.8], [11.92, 8.79, 30.8], [5.88, 8.52, 39.91], [5.88, 11.51, 40.74], [5.89, 11.51, 37.63], [5.88, 8.51, 36.88], [5.87, 8.49, 33.78], [5.88, 11.48, 34.02], [5.63, 11.52, 30.51], [5.74, 8.48, 30.64]], "largest_force_eV_per_A": 0.06}, "notes_on_the_results": {"warnings": ["Y₃Al₅O₁₂'s bare levels, and so the dipole, are those of its partly filled plane, and may be far from a real surface's. So may the line-up, where the crystals hardly bond.", "The joined cell has rearranged, moving an atom of Tb in TbTe by 1.2 Å, and another search could end elsewhere.", "In the joined cell, through much of the slab of TbTe, some distances between neighbours have changed by about 0.4 Å beyond any strain, so it may no longer have the structure that is named."]}, "run_times": ["structure search with the learned potential PET-MAD and D3 (344 atoms): 1,037 s on 16 vCPUs (AMD EPYC).", "r²SCAN+rVV10 potentials and edges of a bulk crystal in our DFT code (80 atoms): 13 s on 16 vCPUs (AMD EPYC).", "HSE06 band edges of a bulk crystal in our DFT code (80 atoms): 28 s on 60 vCPUs (AMD EPYC).", "r²SCAN+rVV10 relaxation of a slab in our DFT code, 3 runs (64 to 344 atoms): 59 to 2,433 s each on 16 vCPUs (AMD EPYC, Intel Xeon).", "r²SCAN+rVV10 single point of a slab in our DFT code, 3 runs (64 to 344 atoms): 45 to 487 s each on 16 vCPUs (AMD EPYC)."]}